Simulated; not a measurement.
{"formula": "Hf5In3P", "space_group": "P6_3/mcm", "property": "orbital make-up of the electronic states", "method": {"name": "r²SCAN, with Löwdin's projections of the states", "program": "our DFT code", "known_error": "In our tests on 61 crystals, our DFT code and VASP agreed within 0.05 eV on a centre and 1 point on a share nine times in ten, but another choice of orbitals often changes a share by 10 to 60% of itself, and typically moves a centre by 0.1 eV, or by 0.3 for an early metal's d and 0.7 for a metal's p."}, "notes": ["Our DFT code projects the states on free atoms' orbitals, made orthogonal by Löwdin's method, and our own script averages over energy, so counts and shares are approximate.", "A shell's centre is the mean energy of the middle 80% of its filled states, over all its element's atoms, and its marks are the means around their 10% and 90% points. Its count includes its share of the bonds, so a formally empty shell has one too.", "Energies are from the Fermi level, and states are counted down to −17 eV. A shell may have gaps between its marks, so its centre is a mean and needn't be a level. Weight in a distant band can pull a mark far out, and the centre too.", "Densities of states are of both spins, and are converged to about 5%, except beside narrow peaks and in dips. Those at the Fermi level are averaged over about 0.1 eV, so beside a steep edge they take in its tail.", "The rest of the states lies in shells that aren't named, such as most elements' outer s, or in no orbital, as between the atoms. Most metals' empty p shells aren't projected on, so their neighbours' counts and shares take in part of that weight.", "These states are calculated without spin–orbit coupling, which would split Hf 5d and In 5p."], "structure": {"cell": {"a": 8.501, "c": 5.953}, "sites": [["Hf", "4d", "1/3", "2/3", 0], ["Hf", "6g", 0.2463, 0, 0.25], ["In", "6g", 0.6027, 0, 0.25], ["P", "2b", 0, 0, 0]], "relaxed_in": "r²SCAN", "starting_structure": "a guess, made by putting other elements into another crystal's structure, and relaxing or resizing it with learned potentials"}, "values": {"filled_shells": {"Hf 5d": {"electrons_per_atom": 3.1, "centre_eV": -2.03, "lower_mark_eV": -6.1, "upper_mark_eV": -0.3}, "In 5s": {"electrons_per_atom": 1.1, "centre_eV": -6.06, "lower_mark_eV": -7.9, "upper_mark_eV": -3.0}, "In 5p": {"electrons_per_atom": 2.5, "centre_eV": -2.35, "lower_mark_eV": -5.9, "upper_mark_eV": -0.7}, "P 3p": {"electrons_per_atom": 3.6, "centre_eV": -4.37, "lower_mark_eV": -6.7, "upper_mark_eV": -1.9}}, "states_at_the_fermi_level_per_eV_per_atom": 0.51, "mean_states_per_eV_per_atom_in_ranges_from_the_fermi_level": {"−1.5 to 0 eV": 0.78, "−0.3 to 0 eV": 0.7, "0 to 0.3 eV": 0.51, "0 to 1.5 eV": 0.48}, "shares_at_the_fermi_level_percent": {"Hf 5d": 82, "In 5p": 10, "P 3p": 3, "the rest": 4}, "states_at_the_fermi_level_per_eV_per_atom_of_its_element": {"Hf 5d": 0.75, "In 5s": 0.006, "In 5p": 0.15, "P 3p": 0.15}}, "ground_state": {"method": "r²SCAN", "program": "our DFT code", "energy_above_hull_meV_per_atom": 0, "magnetic_order": "none"}, "notes_on_the_results": {"notes": ["Within 1.5 eV of the Fermi level the density of states, per eV and atom and averaged over about 0.1 eV, is highest (0.99) at −1.00 eV. It stays above half of that from −2.43 to +0.03 eV, which reaches beyond those 1.5 eV. Within 1.5 eV of the Fermi level it is lowest (0.33) at +0.85 eV."]}, "run_times": {"this_property": ["Our DFT code, r²SCAN single point with density of states (18 atoms, 150 k-points, 891-point k-mesh for the density of states): 33 s on 16 vCPUs (AMD EPYC)."]}}